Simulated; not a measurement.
{"material": "I-4 Zr₃Te(110) on P6₃/mmc BaAgP(11-20)", "family": "metals on semiconductors and insulators", "design": {"substrate": "BaAgP", "film": "Zr3Te", "fit": 1}, "method": "One abrupt interface between two stoichiometric slabs in vacuum, at 0 K, with the film strained to the substrate. Each crystal was relaxed beforehand in r²SCAN+rVV10 in VASP. The learned potential PET-MAD ranked its faces and endings, and with D3 chose the arrangement, and but for a ferromagnet set the film's thinning and inner displacements and each slab's far face, which DFT holds as they are. r²SCAN+rVV10 in our DFT code (PAW, 480 eV, dipole correction) relaxed up to 6 Å on each side of the interface, and the same atoms of each slab alone, for up to three pairs of endings. The values are those of the pair with the highest work of separation less what its two cuts cost in the potential. Band edges are those of the unstrained bulk crystals in HSE06, plus any spin–orbit shift from r²SCAN in VASP, lined up by the atoms' potentials in each slab's middle, and followed to the interface along any field there.", "check_against_measurements": {"summary": "The barriers were compared with published measurements on 249 pairs, whatever face was measured and with a pair's two barriers related by its measured gap, and were 0.45 eV off for electrons and 0.53 for holes (root mean square), with the largest misses on wide gaps. Their differences between two substrates under one metal beat predicting none, though for electrons only narrowly without the gaps of over 5 eV, but those between two metals on one substrate didn't: they were 0.44 eV off against 0.38, though 70% of those measured at 0.2 eV or more had the right sign. The works were compared with those of 62 pairs, mostly from liquid drops on ceramics or glass and then raised by 28% (the median by which the solid metals' calculated surface energies exceed their liquids' measured surface tensions), and were 0.76 J/m² too high on average, most of all on nitrides, SiC and diamond, and their differences were worse than predicting none (1.04 against 0.54 J/m²). The dipole is unchecked. Where two metals' barriers were calculated to differ by 0.65 eV or more, the measured difference was typically a third of that, so a ranking of metals is the calculation's, and may not hold in real contacts. The 25 electron barriers that were calculated at 0.6 eV or less, with 1.5 eV or more for holes, were 0.5 eV too low on average. About a fifth of the library was added after this comparison: most of its magnets, ordered alloys and semimetals, every crystal of over 24 atoms, and those with Pr, Nd or a noble gas. Eleven electron barriers with those metals, seven of them Cr's, were then 0.77 eV off, or 0.43 without Cr on BN, which was 2.2 eV too low. Three more were stopped unfinished.", "properties": {"electron barrier": {"bar": "missed, with an error in a change of substrate of 0.63 eV, against a bar of 0.40 and 1.31 for predicting no change", "least_change_taken_as_resolved": "0.65 eV"}, "hole barrier": {"bar": "missed, with an error in a change of substrate of 0.80 eV, against a bar of 0.40 and 1.71 for predicting no change", "least_change_taken_as_resolved": "0.8 eV"}}, "failed": {"a barrier's change between two metals on one substrate": "an error of 0.44 eV, against a bar of 0.40 and 0.38 for predicting no change", "work of separation": "an error in a change of 1.04 J/m², against a bar of 0.45 and 0.54 for predicting no change"}}, "warnings": ["Nothing tests whether the two crystals would react, or whether this interface could be grown. Other faces, endings or oxygen contents can give very different values."], "caution": "Some of these results are doubtful; see the notes after them.", "substrate": {"formula": "BaAgP", "space_group": "P6_3/mmc", "lattice_lengths_A": [4.484, 4.484, 8.865], "face": "(11-20)", "cells_in_the_ending": 1, "outer_planes_before_relaxing": "Ba₂Ag₂P₂, Ba₂Ag₂P₂ at 2.2 Å", "hse06_gap_eV": 0.73, "spin_orbit_coupling_included": true, "bare_ionisation_energy_eV": 3.45, "bare_electron_affinity_eV": 2.71}, "film": {"formula": "Zr3Te", "space_group": "I-4", "lattice_lengths_A": [11.365, 11.365, 5.649], "face": "(110)", "cells_in_the_ending": 1, "outer_planes_before_relaxing": "Zr, Zr₂ at 1.3 Å, Zr₂ at 1.7 Å, Zr at 3.0 Å", "bare_work_function_eV": 3.53}, "fit": "3 cells of Zr₃Te(110) on 2 of BaAgP(11-20), with [1-1-3] along [1-10-1], in 137.7 Å² and 216 atoms; the film is strained by +4.6% and −3.4% in the plane and −0.3% along its normal", "values": {"electron_barrier_eV": 0.2, "hole_barrier_eV": 0.53, "work_of_separation_J_per_m2": 2.32, "shortest_distance_across_A": 2.52, "interface_dipole_eV": 0.61}, "standard_errors": {}, "definitions": {"electron_barrier_eV": "The substrate's conduction edge less the Fermi level.", "hole_barrier_eV": "The Fermi level less the substrate's valence edge.", "work_of_separation_J_per_m2": "The energy to part the interface into two relaxed slabs, with the film still strained.", "shortest_distance_across_A": "The shortest distance between an atom of the substrate and one of the film.", "interface_dipole_eV": "How far joining raises the film's levels against the substrate's, from where a common vacuum level puts them."}, "search": ["the learned potential PET-MAD, with D3's dispersion, relaxed 30 placings of 3 pairs of endings, and has a work of separation of 2.44 J/m² for this one", "BaAgP ends, before relaxing and in one cell of its face, in Ba₂Ag₂P₂, Ba₂Ag₂P₂ at 2.2 Å", "Zr₃Te ends, before relaxing and in one cell of its face, in Zr, Zr₂ at 1.3 Å, Zr₂ at 1.7 Å, Zr at 3.0 Å"], "other_endings": ["in the same DFT with Zr₃Te ending in Zr₂, ZrTe at 0.6 Å, Te at 1.2 Å, Zr at 1.8 Å, which ranks 0.59 J/m² behind: electron barrier 0.35 eV, hole barrier 0.38 eV, dipole +0.22 eV and work of separation 1.57 J/m²", "in the same DFT with Zr₃Te ending in Te, ZrTe at 0.6 Å, Zr₂ at 1.1 Å, Zr₂ at 2.8 Å, which ranks 1.12 J/m² behind: electron barrier 0.15 eV, hole barrier 0.59 eV, dipole +0.87 eV and work of separation 1.20 J/m²"], "bonding": "shortest distance across 2.52 Å (Zr–P, the film's atom first); contacts within 1.17 times their covalent radii and 0.7 Å of both atoms' shortest: Zr–P 9.4 per nm² at 2.52–3.00 Å, Zr–Ag 7.3 per nm² at 2.76–3.37 Å, Zr–Ba 2.9 per nm² at 3.27–3.40 Å", "structure": {"cell_A": [[7.766, 8.865, 0.0], [-7.766, 8.865, 0.0], [0.0, 0.0, 50.4]], "symbols": "Ba Ba Ag Ag P P Ba Ba Ag Ag P P Ba Ba Ag Ag P P Ba Ba Ag Ag P P Ba Ba Ag Ag P P Ba Ba Ag Ag P P Ba Ba Ag Ag P P Ba Ba Ag Ag P P Ba Ba Ag Ag P P Ba Ba Ag Ag P P Ba Ba Ag Ag P P Ba Ba Ag Ag P P Ba Ba Ag Ag P P Ba Ba Ag Ag P P Ba Ba Ag Ag P P Ba Ba Ag Ag P P Ba Ba Ag Ag P P Ba Ba Ag Ag P P Ba Ba Ag Ag P P Ba Ba Ag Ag P P Te Te Zr Zr Zr Zr Zr Zr Te Te Zr Zr Zr Zr Zr Zr Te Te Zr Zr Zr Zr Zr Zr Te Te Zr Zr Zr Zr Zr Zr Te Te Zr Zr Zr Zr Zr Zr Te Te Zr Zr Zr Zr Zr Zr Te Te Zr Zr Zr Zr Zr Zr Te Te Zr Zr Zr Zr Zr Zr Te Te Zr Zr Zr Zr Zr Zr Te Te Zr Zr Zr Zr Zr Zr Te Te Zr Zr Zr Zr Zr Zr Te Te Zr Zr Zr Zr Zr Zr", "substrate_atoms": 120, "positions_from_the_learned_potential_A": [[-3.88, 8.87, 6.61], [3.88, 4.43, 6.61], [0.92, 2.21, 6.9], [-0.92, 15.5, 6.91], [1.51, 6.65, 6.65], [-1.51, 11.08, 6.64], [-0.0, 8.86, 8.92], [-0.0, 13.29, 8.92], [-2.56, 11.08, 8.92], [2.56, 6.65, 8.93], [5.15, 6.65, 8.81], [-5.15, 11.08, 8.81], [-3.88, 8.86, 11.13], [3.88, 4.43, 11.13], [1.29, 2.22, 11.13], [-1.29, 15.51, 11.13], [1.29, 6.65, 11.13], [-1.29, 11.08, 11.13], [-0.0, 8.86, 13.38], [-0.0, 13.3, 13.38], [-2.59, 11.08, 13.38], [2.59, 6.65, 13.38], [5.18, 6.65, 13.38], [-5.18, 11.08, 13.38], [-3.88, 8.86, 15.62], [3.88, 4.43, 15.62], [1.29, 2.22, 15.62], [-1.29, 15.51, 15.62], [1.29, 6.65, 15.62], [-1.29, 11.08, 15.62], [-0.0, 8.86, 17.86], [-0.0, 13.3, 17.86], [-2.59, 11.08, 17.86], [2.59, 6.65, 17.86], [5.18, 6.65, 17.86], [-5.18, 11.08, 17.86], [-3.88, 8.86, 20.1], [3.88, 4.43, 20.1], [1.29, 2.22, 20.1], [-1.29, 15.51, 20.1], [1.29, 6.65, 20.1], [-1.29, 11.08, 20.1], [-0.01, 8.85, 22.29], [-0.0, 13.35, 22.27], [-2.6, 11.11, 22.3], [2.57, 6.64, 22.35], [5.16, 6.63, 22.37], [-5.14, 11.1, 22.35], [-3.89, 8.93, 24.63], [3.84, 4.46, 24.62], [1.18, 2.2, 24.38], [-1.27, 15.47, 24.56], [1.25, 6.58, 24.63], [-1.34, 11.23, 24.5], [0.05, 17.6, 26.71], [-0.22, 4.39, 26.67], [-2.35, 11.23, 26.92], [1.68, 6.89, 27.54], [5.32, 6.49, 27.12], [-4.9, 11.18, 27.38], [3.89, 8.87, 6.61], [3.88, 13.3, 6.61], [0.92, 11.08, 6.9], [-0.92, 6.64, 6.91], [1.51, 15.51, 6.65], [-1.51, 2.22, 6.64], [-0.0, 17.73, 8.92], [-0.0, 4.43, 8.92], [5.21, 11.08, 8.92], [-5.21, 6.65, 8.93], [-2.62, 6.65, 8.81], [2.62, 11.08, 8.81], [3.88, 8.86, 11.13], [3.88, 13.3, 11.13], [1.29, 11.08, 11.13], [-1.29, 6.65, 11.13], [1.29, 15.51, 11.13], [-1.29, 2.22, 11.13], [7.77, 8.86, 13.38], [-0.0, 4.43, 13.38], [5.18, 11.08, 13.38], [-5.18, 6.65, 13.38], [-2.59, 6.65, 13.38], [2.59, 11.08, 13.38], [3.88, 8.86, 15.62], [3.88, 13.3, 15.62], [1.29, 11.08, 15.62], [-1.29, 6.65, 15.62], [1.29, 15.51, 15.62], [-1.29, 2.22, 15.62], [7.77, 8.86, 17.86], [-0.0, 4.43, 17.86], [5.18, 11.08, 17.86], [-5.18, 6.65, 17.86], [-2.59, 6.65, 17.86], [2.59, 11.08, 17.86], [3.88, 8.86, 20.1], [3.88, 13.3, 20.1], [1.29, 11.08, 20.1], [-1.29, 6.65, 20.1], [1.29, 15.51, 20.1], [-1.29, 2.22, 20.1], [-0.01, 17.67, 22.3], [-0.03, 4.47, 22.31], [5.2, 11.04, 22.32], [-5.16, 6.64, 22.34], [-2.6, 6.67, 22.38], [2.67, 11.07, 22.32], [3.87, 8.7, 24.69], [-3.81, 4.45, 24.64], [1.27, 11.2, 24.33], [-1.31, 6.73, 24.58], [1.39, 15.52, 24.59], [-1.32, 2.1, 24.54], [0.01, 9.15, 26.42], [0.1, 13.32, 26.57], [5.29, 10.89, 26.83], [-5.06, 6.13, 27.17], [-2.47, 7.1, 27.07], [2.9, 9.18, 27.57], [0.78, 1.37, 43.79], [-2.43, 3.73, 43.2], [0.48, 16.19, 42.86], [-1.81, 6.69, 42.49], [3.09, 14.14, 42.23], [-4.11, 8.44, 40.86], [-6.97, 9.71, 40.75], [-1.44, 4.14, 40.37], [1.43, 15.61, 40.24], [-1.86, 7.08, 39.65], [-4.18, 5.17, 39.14], [0.28, 14.24, 37.9], [-5.85, 8.63, 37.84], [-2.9, 8.64, 37.47], [-1.27, 5.38, 37.4], [3.18, 14.04, 36.17], [0.85, 15.96, 35.61], [-2.43, 6.77, 35.06], [0.46, 1.23, 34.95], [-1.83, 3.8, 34.61], [-4.65, 8.48, 34.44], [-4.14, 5.5, 32.88], [0.76, 15.6, 32.69], [-1.41, 7.07, 32.28], [-6.32, 9.69, 32.29], [-1.87, 4.19, 31.65], [-4.18, 8.11, 31.11], [0.37, 17.15, 29.98], [1.81, 14.4, 29.88], [-2.98, 5.63, 29.32], [-1.42, 8.26, 29.32], [-4.39, 8.7, 28.3], [0.78, 13.19, 43.79], [5.34, 6.69, 43.2], [0.48, 10.28, 42.86], [5.95, 9.65, 42.49], [3.09, 8.23, 42.23], [3.65, 11.39, 40.86], [0.8, 12.66, 40.75], [-1.44, 15.96, 40.37], [1.43, 9.7, 40.24], [5.91, 10.03, 39.65], [3.59, 8.12, 39.14], [0.28, 8.33, 37.9], [1.92, 11.58, 37.84], [4.86, 11.6, 37.47], [6.5, 8.34, 37.4], [3.18, 8.13, 36.17], [0.85, 10.05, 35.61], [5.34, 9.73, 35.06], [0.46, 13.05, 34.95], [-1.83, 15.62, 34.61], [3.12, 11.44, 34.44], [3.64, 8.47, 32.87], [0.83, 9.69, 32.73], [6.34, 10.08, 32.29], [1.41, 12.65, 32.28], [5.84, 7.11, 31.61], [3.58, 11.11, 31.14], [0.27, 11.32, 29.91], [1.83, 8.65, 29.9], [4.84, 8.6, 29.24], [-1.44, 2.43, 29.44], [3.03, 11.59, 28.36], [0.78, 7.28, 43.79], [-2.43, 9.64, 43.2], [0.48, 4.37, 42.86], [-1.81, 12.6, 42.49], [-4.68, 11.18, 42.23], [3.65, 5.48, 40.86], [0.8, 6.75, 40.75], [-1.44, 10.05, 40.37], [1.43, 3.79, 40.24], [-1.86, 12.99, 39.65], [-4.18, 11.08, 39.14], [0.28, 2.42, 37.9], [1.92, 5.67, 37.84], [4.86, 5.69, 37.47], [-1.27, 11.29, 37.4], [-4.58, 11.08, 36.17], [0.85, 4.14, 35.61], [-2.43, 12.68, 35.06], [0.46, 7.14, 34.95], [-1.83, 9.71, 34.61], [3.12, 5.53, 34.44], [-4.11, 11.39, 32.92], [0.8, 3.78, 32.7], [-1.46, 13.04, 32.3], [1.46, 6.74, 32.25], [-1.83, 9.98, 31.71], [3.53, 5.05, 31.08], [0.39, 5.38, 29.9], [1.78, 2.48, 29.83], [-2.96, 11.46, 29.62], [-1.49, 14.27, 29.33], [3.38, 4.81, 28.14]], "relaxed_positions_A": [[-3.88, 8.87, 6.61], [3.88, 4.43, 6.61], [0.92, 2.21, 6.9], [-0.92, 15.5, 6.91], [1.51, 6.65, 6.65], [-1.51, 11.08, 6.64], [-0.0, 8.86, 8.92], [-0.0, 13.29, 8.92], [-2.56, 11.08, 8.92], [2.56, 6.65, 8.93], [5.15, 6.65, 8.81], [-5.15, 11.08, 8.81], [-3.88, 8.86, 11.13], [3.88, 4.43, 11.13], [1.29, 2.22, 11.13], [-1.29, 15.51, 11.13], [1.29, 6.65, 11.13], [-1.29, 11.08, 11.13], [0.0, 8.86, 13.38], [0.0, 13.3, 13.38], [-2.59, 11.08, 13.38], [2.59, 6.65, 13.38], [5.18, 6.65, 13.38], [-5.18, 11.08, 13.38], [-3.88, 8.86, 15.62], [3.88, 4.43, 15.62], [1.29, 2.22, 15.62], [-1.29, 15.51, 15.62], [1.29, 6.65, 15.62], [-1.29, 11.08, 15.62], [0.0, 8.86, 17.86], [0.0, 13.3, 17.86], [-2.59, 11.08, 17.86], [2.59, 6.65, 17.86], [5.18, 6.65, 17.86], [-5.18, 11.08, 17.86], [-3.88, 8.86, 20.1], [3.88, 4.43, 20.1], [1.29, 2.22, 20.1], [-1.29, 15.51, 20.1], [1.29, 6.65, 20.1], [-1.29, 11.08, 20.1], [0.02, 8.91, 22.35], [0.04, 13.31, 22.32], [-2.6, 11.12, 22.3], [2.57, 6.65, 22.37], [5.16, 6.63, 22.36], [-5.15, 11.11, 22.33], [-3.87, 8.95, 24.62], [3.87, 4.47, 24.61], [1.18, 2.22, 24.36], [-1.26, 15.52, 24.54], [1.24, 6.59, 24.66], [-1.33, 11.23, 24.48], [0.14, 17.62, 26.7], [-0.24, 4.36, 26.68], [-2.41, 11.33, 26.92], [1.58, 6.86, 27.37], [5.29, 6.56, 27.12], [-4.95, 11.25, 27.37], [3.89, 8.87, 6.61], [3.88, 13.3, 6.61], [0.92, 11.08, 6.9], [-0.92, 6.64, 6.91], [1.51, 15.51, 6.65], [-1.51, 2.22, 6.64], [-0.0, 17.73, 8.92], [-0.0, 4.43, 8.92], [5.21, 11.08, 8.92], [-5.21, 6.65, 8.93], [-2.62, 6.65, 8.81], [2.62, 11.08, 8.81], [3.88, 8.86, 11.13], [3.88, 13.3, 11.13], [1.29, 11.08, 11.13], [-1.29, 6.65, 11.13], [1.29, 15.51, 11.13], [-1.29, 2.22, 11.13], [7.77, 8.86, 13.38], [0.0, 4.43, 13.38], [5.18, 11.08, 13.38], [-5.18, 6.65, 13.38], [-2.59, 6.65, 13.38], [2.59, 11.08, 13.38], [3.88, 8.86, 15.62], [3.88, 13.3, 15.62], [1.29, 11.08, 15.62], [-1.29, 6.65, 15.62], [1.29, 15.51, 15.62], [-1.29, 2.22, 15.62], [7.77, 8.86, 17.86], [0.0, 4.43, 17.86], [5.18, 11.08, 17.86], [-5.18, 6.65, 17.86], [-2.59, 6.65, 17.86], [2.59, 11.08, 17.86], [3.88, 8.86, 20.1], [3.88, 13.3, 20.1], [1.29, 11.08, 20.1], [-1.29, 6.65, 20.1], [1.29, 15.51, 20.1], [-1.29, 2.22, 20.1], [-0.01, 17.68, 22.3], [-0.04, 4.48, 22.32], [5.17, 11.04, 22.33], [-5.14, 6.66, 22.34], [-2.59, 6.69, 22.37], [2.64, 11.07, 22.31], [3.86, 8.68, 24.79], [-3.79, 4.48, 24.68], [1.48, 11.19, 24.55], [-1.32, 6.74, 24.6], [1.4, 15.54, 24.57], [-1.32, 2.1, 24.51], [-0.09, 9.23, 26.49], [0.06, 13.36, 26.53], [5.35, 10.83, 26.81], [-5.09, 6.16, 27.18], [-2.55, 7.08, 27.07], [2.8, 9.13, 27.68], [0.81, 1.32, 43.79], [-2.4, 3.69, 43.2], [0.51, 16.15, 42.86], [-1.78, 6.65, 42.48], [3.12, 14.09, 42.22], [-4.08, 8.39, 40.86], [-6.94, 9.66, 40.75], [-1.41, 4.09, 40.37], [1.46, 15.57, 40.23], [-1.83, 7.03, 39.65], [-4.15, 5.12, 39.14], [0.31, 14.2, 37.89], [-5.82, 8.58, 37.84], [-2.87, 8.6, 37.46], [-1.24, 5.34, 37.4], [3.21, 13.99, 36.16], [0.88, 15.91, 35.61], [-2.4, 6.73, 35.06], [0.49, 1.18, 34.95], [-1.8, 3.75, 34.6], [-4.62, 8.43, 34.44], [-4.16, 5.48, 32.89], [0.77, 15.57, 32.64], [-1.45, 7.07, 32.27], [-6.36, 9.64, 32.26], [-1.9, 4.17, 31.66], [-4.17, 8.1, 31.09], [0.36, 17.1, 29.93], [1.8, 14.31, 29.86], [-3.02, 5.58, 29.33], [-1.42, 8.21, 29.3], [-4.36, 8.79, 28.29], [0.81, 13.14, 43.79], [5.37, 6.64, 43.2], [0.51, 10.24, 42.86], [5.98, 9.6, 42.48], [3.12, 8.18, 42.22], [3.68, 11.34, 40.86], [0.83, 12.62, 40.75], [-1.41, 15.91, 40.37], [1.46, 9.66, 40.23], [5.94, 9.99, 39.65], [3.62, 8.08, 39.14], [0.31, 8.29, 37.89], [1.95, 11.54, 37.84], [4.89, 11.55, 37.46], [6.53, 8.29, 37.4], [3.21, 8.08, 36.16], [0.88, 10.0, 35.61], [5.37, 9.68, 35.06], [0.49, 13.0, 34.95], [-1.8, 15.57, 34.6], [3.15, 11.39, 34.44], [3.63, 8.43, 32.87], [0.85, 9.64, 32.71], [6.28, 10.07, 32.28], [1.39, 12.6, 32.27], [5.84, 7.09, 31.61], [3.55, 11.08, 31.09], [0.26, 11.24, 29.9], [1.76, 8.49, 29.92], [4.86, 8.51, 29.21], [-1.47, 2.43, 29.43], [3.02, 11.57, 28.23], [0.81, 7.23, 43.79], [-2.4, 9.6, 43.2], [0.51, 4.33, 42.86], [-1.78, 12.56, 42.48], [-4.65, 11.14, 42.22], [3.68, 5.43, 40.86], [0.83, 6.71, 40.75], [-1.41, 10.0, 40.37], [1.46, 3.75, 40.23], [-1.83, 12.94, 39.65], [-4.15, 11.03, 39.14], [0.31, 2.38, 37.89], [1.95, 5.63, 37.84], [4.89, 5.64, 37.46], [-1.24, 11.25, 37.4], [-4.55, 11.04, 36.16], [0.88, 4.09, 35.61], [-2.4, 12.64, 35.06], [0.49, 7.09, 34.95], [-1.8, 9.66, 34.6], [3.15, 5.48, 34.44], [-4.14, 11.33, 32.9], [0.79, 3.72, 32.66], [-1.48, 13.03, 32.28], [1.43, 6.66, 32.26], [-1.82, 9.97, 31.72], [3.52, 5.02, 31.06], [0.33, 5.38, 29.87], [1.76, 2.46, 29.8], [-2.98, 11.43, 29.63], [-1.44, 14.23, 29.32], [3.38, 4.91, 28.15]], "largest_force_eV_per_A": 0.067}, "notes_on_the_results": {"known_limit": "The crystals have begun to react or mix, which the values include, where atoms have lost at least half of their shortest bonds to their own crystal and are bonded to the other: 2 P of BaAgP (from Ag to Zr). Against measurements of liquid metals on crystals with a gap, this method's works of separation did worse than predicting no change. They are those of ideal, clean faces, and can be many times the measured ones, above all on diamond, SiC and nitrides. Where a line on other endings gives only their values, their warnings weren't printed. Such an ending may have a field, charge in its bands, next to no gap or rearranged atoms, as about half of those in a test of junctions did.", "warnings": ["The interface has rearranged, moving an atom of P in BaAgP by 2.1 Å. The work includes that, and another search could end elsewhere."]}, "run_times": ["structure search with the learned potential PET-MAD and D3 (216 atoms): 255 s on 16 vCPUs (Intel Xeon).", "r²SCAN+rVV10 potentials and edges of a bulk crystal in our DFT code (6 atoms): 8 s on 16 vCPUs (AMD EPYC).", "HSE06 band edges of a bulk crystal in our DFT code (6 atoms): 8 s on 16 vCPUs (AMD EPYC).", "r²SCAN+rVV10 relaxation of a slab in our DFT code, 7 runs (96 to 216 atoms): 53 to 2,138 s each on 16 vCPUs (AMD EPYC, Intel Xeon).", "r²SCAN+rVV10 single point of a slab in our DFT code, 7 runs (96 to 216 atoms): 50 to 419 s each on 16 vCPUs (AMD EPYC, Intel Xeon)."]}